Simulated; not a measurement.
{"material": "amorphous Si₆₄Ta₃₆ oxide", "family": "silicate, aluminate and oxynitride glasses", "design": {"Al": 0, "Mg": 0, "Sr": 0, "La": 0, "Y": 0, "Sc": 0, "Ta": 36, "Ti": 0, "nitrogen": 0}, "nominal_atomic_percent": {"Si": 20.13, "Ta": 11.32, "O": 68.55}, "method": "One small cell of this glass, which a learned potential quenched from the melt. r²SCAN in the DFT code relaxed the atoms without spin, in a cell whose volume the potential had set, and HSE06 was run on the result. A gap lies between a cell's highest filled and lowest empty levels at Γ, so tail and defect states count. The formation energy is from the elements' crystals and O₂ and N₂ molecules, with no correction. The quench is many orders of magnitude faster than any real melt's, and the glass has no hydrogen or pores, so a deposited film may be denser or lighter. This composition may crystallise or unmix when it is really melted.", "check_against_measurements": "None of these values has been checked against measurements.", "atoms_in_the_cell": {"O": 52, "Si": 16, "Ta": 8}, "shows_crystalline_order": false, "formation_energy_ev_per_atom": -2.904, "r2scan_gap_ev": 4.185, "hse06_gap_ev": 5.348, "relaxation": {"converged": true, "steps": 9, "energy_change_ev": -0.249, "largest_force_left_ev_per_angstrom": 0.054}, "structure_from_the_learned_potential": {"cubic_cell_side_angstrom": 10.622, "positions_angstrom": {"O": [[3.264, 4.92, 1.395], [2.976, 0.832, 4.609], [3.92, 2.959, 3.242], [6.534, 5.734, 1.148], [5.726, 8.101, 8.41], [7.687, 4.357, 2.968], [3.119, 7.793, 10.065], [0.285, 0.282, 3.454], [6.76, 3.275, 8.417], [3.908, 2.815, 5.942], [6.724, 8.072, 0.128], [6.499, 0.545, 6.779], [8.184, 5.053, 7.061], [9.671, 9.347, 0.59], [7.328, 6.911, 3.319], [5.501, 1.206, 4.434], [8.043, 1.141, 9.247], [5.547, 5.462, 7.616], [9.306, 2.374, 3.225], [8.986, 6.779, 0.626], [2.536, 3.817, 7.952], [10.555, 0.031, 8.175], [2.794, 9.897, 2.427], [0.968, 2.32, 1.861], [0.869, 7.266, 1.385], [5.176, 9.234, 3.521], [1.923, 5.74, 9.622], [5.136, 5.243, 3.316], [8.981, 7.007, 5.439], [0.45, 7.228, 7.236], [3.163, 6.907, 7.242], [9.456, 3.633, 0.948], [0.997, 2.776, 4.372], [2.227, 9.451, 8.128], [5.855, 10.454, 9.552], [10.61, 4.729, 8.18], [7.431, 5.768, 9.392], [2.735, 8.35, 4.293], [4.427, 1.915, 8.365], [3.81, 7.442, 2.007], [6.276, 6.961, 5.604], [10.212, 1.239, 0.021], [4.755, 9.082, 6.185], [0.429, 5.021, 5.539], [10.395, 4.781, 3.087], [8.116, 9.172, 8.892], [1.024, 9.994, 5.896], [2.083, 1.356, 7.319], [1.085, 3.308, 10.087], [2.412, 4.999, 3.821], [0.274, 7.886, 9.606], [7.523, 9.137, 4.884]], "Si": [[0.096, 2.657, 0.528], [1.338, 10.569, 7.369], [6.582, 9.009, 9.432], [1.362, 4.363, 8.918], [4.094, 2.016, 4.537], [3.746, 8.694, 3.001], [6.618, 5.57, 2.738], [7.435, 6.599, 0.139], [6.969, 4.858, 8.127], [3.714, 4.541, 2.929], [0.23, 1.872, 3.242], [9.147, 3.858, 2.544], [0.948, 4.401, 4.164], [7.591, 7.489, 4.806], [10.225, 7.819, 0.45], [3.251, 2.479, 7.402]], "Ta": [[9.915, 5.853, 6.718], [2.573, 6.629, 0.79], [9.388, 10.497, 9.619], [6.292, 1.388, 8.411], [1.839, 10.066, 4.18], [1.879, 7.643, 8.504], [5.903, 10.083, 5.147], [5.004, 7.21, 6.986]]}}, "structure_relaxed_by_dft": {"cubic_cell_side_angstrom": 10.622, "positions_angstrom": {"O": [[3.295, 4.897, 1.299], [2.964, 0.868, 4.626], [3.911, 2.959, 3.244], [6.618, 5.664, 1.113], [5.809, 8.002, 8.396], [7.641, 4.313, 3.011], [3.096, 7.781, 10.094], [0.297, 0.301, 3.411], [6.841, 3.211, 8.359], [3.84, 2.874, 5.947], [6.713, 8.0, 0.112], [6.62, 0.519, 6.79], [8.218, 5.027, 7.014], [9.534, 9.361, 0.736], [7.319, 6.888, 3.292], [5.48, 1.239, 4.522], [8.064, 1.055, 9.346], [5.593, 5.42, 7.586], [9.265, 2.337, 3.249], [9.052, 6.768, 0.486], [2.625, 3.833, 8.093], [10.53, 0.089, 8.164], [2.77, 9.899, 2.443], [0.917, 2.407, 1.896], [0.845, 7.27, 1.363], [5.135, 9.25, 3.549], [1.751, 5.813, 9.632], [5.117, 5.238, 3.24], [8.98, 6.993, 5.418], [0.382, 7.226, 7.378], [3.177, 6.96, 7.313], [9.368, 3.565, 0.95], [0.954, 2.814, 4.388], [2.229, 9.501, 8.124], [5.858, 10.368, 9.492], [0.037, 4.647, 8.049], [7.463, 5.724, 9.342], [2.733, 8.401, 4.358], [4.497, 1.873, 8.299], [3.707, 7.417, 2.071], [6.275, 6.934, 5.574], [10.286, 1.19, 0.038], [4.853, 9.088, 6.222], [0.514, 5.152, 5.469], [10.321, 4.747, 3.073], [8.162, 9.117, 8.93], [1.034, 10.048, 5.915], [2.072, 1.415, 7.351], [1.024, 3.356, 10.118], [2.374, 5.011, 3.673], [0.319, 8.263, 9.68], [7.531, 9.117, 4.831]], "Si": [[0.052, 2.645, 0.538], [1.314, 0.006, 7.388], [6.632, 8.956, 9.429], [1.348, 4.376, 8.932], [4.088, 2.051, 4.57], [3.702, 8.707, 3.04], [6.624, 5.544, 2.709], [7.481, 6.56, 0.091], [7.022, 4.788, 8.089], [3.702, 4.518, 2.843], [0.201, 1.892, 3.26], [9.084, 3.799, 2.544], [0.923, 4.426, 4.104], [7.585, 7.474, 4.78], [10.205, 7.913, 0.469], [3.278, 2.498, 7.446]], "Ta": [[9.934, 5.843, 6.688], [2.542, 6.625, 0.801], [9.433, 10.432, 9.669], [6.359, 1.317, 8.409], [1.83, 10.118, 4.186], [1.856, 7.717, 8.523], [5.927, 10.076, 5.134], [5.033, 7.152, 6.997]]}}, "run_times": ["a learned potential's quench at 7 K/ps in LAMMPS, 4 melts to a run, 4 runs (397 to 404 atoms): 2,920 to 4,654 s each on 4 vCPUs (AMD EPYC, Intel Xeon).", "a learned potential's quench of 6 small cells in LAMMPS (83 atoms): 178 s on 4 vCPUs (AMD EPYC).", "r²SCAN relaxation, 6 runs (76 to 83 atoms): 36 to 100 s each on 16 vCPUs (AMD EPYC, Intel Xeon).", "r²SCAN single point, 6 runs (76 to 83 atoms): 5 to 16 s each on 16 vCPUs (AMD EPYC, Intel Xeon).", "HSE06 single point, 6 runs (76 to 83 atoms): 12 to 35 s each on 16 vCPUs (AMD EPYC, Intel Xeon)."]}